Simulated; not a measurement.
{"series": "Clean interfaces of conductors with bcc Ta(110)", "what_changes": "the wire, with the strain and turn that fit the partner to it", "about": "These values are gathered from the members' own records, and the series may have further members that aren't given here. A pair of members is compared in the methods that have both. The methods disagree on it if two put it in opposite orders, each by more than any stated margin, and it's otherwise too close to tell if one is within that margin. Signs are counted likewise. A percentage is null where the mean size is within the margin. Agreement between methods doesn't show that they're right.", "quantities": [{"quantity": "the work of adhesion, in J/m²", "methods_and_checks": ["The other methods are single points on those structures, scaled to their own volumes of the wire. This sort missed its lab check, of works of adhesion. Differences between pairs were off by 1.35 J/m², or 143% of their measured size. Ours was the weakest of the one to three interfaces that we calculated for a pair. Those are at 0 K, and their bare faces can be far more reactive than real ones, while most measurements were made hot."], "members": [{"member": "coincidence interface of Cu(111) with bcc Ta(110)", "r²SCAN": 3.49, "r²SCAN+rVV10": 4.08, "PBEsol": 3.62, "RPBE": 2.77}, {"member": "coincidence interface of B20 CoSi(001) with bcc Ta(110)", "note": "The superlattice has an electronic state 0.09 eV below the one in which it was relaxed. The works take that state, with no new relaxation. For the superlattice the DFT code warned of lost_moment (in PBEsol and RPBE). For the parted cell the DFT code warned of lost_moment (in PBEsol and RPBE) and unconfirmed_state (in r²SCAN, r²SCAN+rVV10 and RPBE). For the cell that is parted in the wire the DFT code warned of changed_order (in r²SCAN and r²SCAN+rVV10), lost_moment (in PBEsol and RPBE) and unconfirmed_state (in r²SCAN, r²SCAN+rVV10 and PBEsol).", "r²SCAN": 3.81, "r²SCAN+rVV10": 4.41, "PBEsol": 4.11, "RPBE": 3.34}, {"member": "coincidence interface of NiAl(110) with bcc Ta(110)", "r²SCAN": 3.85, "r²SCAN+rVV10": 4.36, "PBEsol": 3.88, "RPBE": 3.24}, {"member": "coincidence interface of Si-terminated CoSi2(111) with bcc Ta(110)", "r²SCAN": 3.91, "r²SCAN+rVV10": 4.45, "PBEsol": 3.98, "RPBE": 3.29}, {"member": "coincidence interface of C54 TiSi2(001) with bcc Ta(110)", "note": "For the cell that is parted in the wire the DFT code warned of changed_order (in r²SCAN and r²SCAN+rVV10) and lost_moment (in PBEsol and RPBE).", "r²SCAN": 3.99, "r²SCAN+rVV10": 4.49, "PBEsol": 4.06, "RPBE": 3.39}, {"member": "coincidence interface of tetragonal MoSi2(110) with bcc Ta(110)", "r²SCAN": 4.39, "r²SCAN+rVV10": 4.97, "PBEsol": 4.54, "RPBE": 3.81}, {"member": "coincidence interface of Mo(110) with bcc Ta(110)", "note": "The searches didn't all end on one form, so a lower one may have been missed. One added Mo atom has entered the first layer of Ta, so this interface isn't quite sharp, and further mixing wasn't tried.", "r²SCAN": 5.01, "r²SCAN+rVV10": 5.64, "PBEsol": 5.13, "RPBE": 4.3}, {"member": "coincidence interface of Ru(0001) with bcc Ta(110)", "r²SCAN": 5.22, "r²SCAN+rVV10": 5.92, "PBEsol": 5.36, "RPBE": 4.46}, {"member": "coincidence interface of Rh(111) with bcc Ta(110)", "r²SCAN": 5.4, "r²SCAN+rVV10": 6.09, "PBEsol": 5.51, "RPBE": 4.57}, {"member": "coincidence interface of Ir(111) with bcc Ta(110)", "r²SCAN": 5.7, "r²SCAN+rVV10": 6.43, "PBEsol": 5.75, "RPBE": 4.85}], "agreement": {"margin": 0.05, "all methods": {"on_each_member's_sign": {"agree": 10, "disagree": 0}, "on_each_pair's_order": {"agree": 40, "disagree": 1, "too_close_to_tell": 4}}, "r²SCAN+rVV10 against r²SCAN": {"on_each_member's_sign": {"agree": 10, "disagree": 0}, "on_each_pair's_order": {"agree": 42, "disagree": 0, "too_close_to_tell": 3}, "mean_difference": 0.607, "mean_absolute_difference_as_percent_of_the_mean_size": 13.6, "mean_absolute_difference_in_changes_between_members_as_percent_of_their_mean_size": 10.4}, "PBEsol against r²SCAN": {"on_each_member's_sign": {"agree": 10, "disagree": 0}, "on_each_pair's_order": {"agree": 42, "disagree": 1, "too_close_to_tell": 2}, "mean_difference": 0.117, "mean_absolute_difference_as_percent_of_the_mean_size": 2.6, "mean_absolute_difference_in_changes_between_members_as_percent_of_their_mean_size": 8.8}, "RPBE against r²SCAN": {"on_each_member's_sign": {"agree": 10, "disagree": 0}, "on_each_pair's_order": {"agree": 41, "disagree": 0, "too_close_to_tell": 4}, "mean_difference": -0.675, "mean_absolute_difference_as_percent_of_the_mean_size": 15.1, "mean_absolute_difference_in_changes_between_members_as_percent_of_their_mean_size": 15.4}}}]}